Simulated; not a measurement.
{"material": "R3m MoS₂(0001) on R-3m NaInS₂(10-14)", "family": "junctions of semiconductors and insulators", "design": {"substrate": "NaInS2", "film": "MoS2 R3m", "fit": 1}, "method": "One abrupt interface between two stoichiometric slabs in vacuum, at 0 K, with the film strained to the substrate. Indices are on the axes of each space group's standard setting. Each crystal was relaxed beforehand in r²SCAN+rVV10 in VASP. The learned potential PET-MAD ranked its faces and endings, and with D3 chose the arrangement, and but for magnetic metals and some other magnets set the film's thinning and inner displacements and each slab's far face, which DFT holds as they are. r²SCAN+rVV10 in our DFT code (PAW, 480 eV, dipole correction) relaxed up to 6 Å on each side of the interface, and the same atoms of each slab alone, for up to three pairs of endings. The values are those of the pair with the highest work of separation less the cost of its two cuts, which is the potential's less what the bare slabs gain in DFT. Band edges are those of the unstrained bulk crystals in HSE06, plus any spin–orbit shift from r²SCAN in VASP, lined up by the atoms' potentials in each slab's middle, and followed to the interface along any field there.", "check_against_measurements": {"summary": "The valence offsets were compared with published measurements on 103 pairs, whatever face was measured, and the conduction offsets on 40, many of them derived from measured gaps. They were 0.91 and 0.93 eV off (root mean square). Half of the valence offsets were within 0.38 eV, but 19 missed by over 1 eV, and the worst by 3.9 eV. Sorted afterwards, those with a face that is said to be made neutral by a partly filled plane, or with a warning of a field, did no better than predicting no change, and those with a gap of over 6 eV were about 1.2 eV off. The work and the dipole are unchecked. About a fifth of the library was added after this comparison: most of its magnets, ordered alloys and semimetals, every crystal of over 24 atoms, and those with Pr, Nd or a noble gas.", "properties": {"valence offset": {"bar": "missed, with a mean error in a change of 0.92 eV, against a bar of 0.35 and 1.76 for predicting no change", "least_change_taken_as_resolved": "0.95 eV"}, "conduction offset": {"bar": "missed, with a mean error in a change of 0.70 eV, against a bar of 0.35 and 1.42 for predicting no change", "least_change_taken_as_resolved": "0.95 eV"}}}, "known_limit": "Our DFT code often warns that a k-mesh, which is shifted off Γ, lacks the crystal's symmetry. For 107 bulk crystals with that warning, the HSE06 gaps were within 0.1 eV of VASP's. Its effect on the slabs is untested.", "warnings": ["Nothing tests how far the two crystals would react in time, or whether this interface could be grown. Other faces, endings or oxygen contents can give very different values."], "substrate": {"formula": "NaInS2", "space_group": "R-3m", "lattice_lengths_A": [3.808, 3.808, 19.697], "face": "(10-14)", "cells_in_the_ending": 1, "outer_planes_before_relaxing": "NaInS₂, NaInS₂ at 2.8 Å", "on_the_relaxed_bare_face": "each element's outermost atom lies at a depth of 0.0 Å for S, 0.2 Å for Na and 0.4 Å for In", "hse06_gap_eV": 2.8, "r2scan_rvv10_gap_without_spin_orbit_coupling_eV": 2.29, "spin_orbit_coupling_included": true, "bare_ionisation_energy_eV": 6.07, "bare_electron_affinity_eV": 3.27}, "film": {"formula": "MoS2", "space_group": "R3m", "lattice_lengths_A": [3.178, 3.178, 18.608], "face": "(0001)", "cells_in_the_ending": 1, "outer_planes_before_relaxing": "S, Mo at 1.6 Å", "on_the_relaxed_bare_face": "each element's outermost atom lies at a depth of 0.0 Å for S and 1.5 Å for Mo", "note": "The lattice lengths are the unstrained crystal's, and the bare levels the strained film's.", "hse06_gap_eV": 1.41, "r2scan_rvv10_gap_without_spin_orbit_coupling_eV": 1.02, "spin_orbit_coupling_included": true, "bare_ionisation_energy_eV": 5.81, "bare_electron_affinity_eV": 4.39}, "fit": "10 cells of MoS₂(0001) on 3 of NaInS₂(10-14), with [41-50] along [3-2-1-1], in 90.3 Å² and 204 atoms; the film is strained by +4.3% and −1.1% in the plane and −0.4% along its normal", "values": {"valence_offset_eV": 0.37, "conduction_offset_eV": -1.02, "work_of_separation_J_per_m2": 0.32, "shortest_distance_across_A": 3.37, "interface_dipole_eV": 0.1, "alignment": "straddling (type I), with the lower conduction edge in MoS₂ and the higher valence edge in MoS₂"}, "standard_errors": {}, "definitions": {"valence_offset_eV": "The film's valence edge less the substrate's.", "conduction_offset_eV": "The film's conduction edge less the substrate's.", "work_of_separation_J_per_m2": "The energy to part the interface into two relaxed slabs, with the film still strained.", "shortest_distance_across_A": "The shortest distance between an atom of the substrate and one of the film.", "interface_dipole_eV": "How far joining raises the film's levels against the substrate's, from where a common vacuum level puts them."}, "search": ["the learned potential PET-MAD, with D3's dispersion, relaxed 32 placings, and has a work of separation of 0.32 J/m² for this one", "NaInS₂ ends, before relaxing and in one cell of its face, in NaInS₂, NaInS₂ at 2.8 Å", "MoS₂ ends, before relaxing and in one cell of its face, in S, Mo at 1.6 Å"], "other_endings": [], "bonding": "shortest distance across 3.37 Å (S–Na, the film's atom first); contacts within 1.17 times their covalent radii and 0.7 Å of both atoms' shortest: none", "structure": {"cell_A": [[3.808, 7.902, 0.0], [-7.615, 7.902, 0.0], [0.0, 0.0, 56.0]], "symbols": "S Na In S S Na In S S Na In S S Na In S S Na In S S Na In S S Na In S S Na In S S Na In S S Na In S S Na In S S Na In S S Na In S S Na In S S Na In S S Na In S S Na In S S Na In S S Na In S S Na In S S Na In S S Mo S S Mo S S Mo S S Mo S S Mo S S Mo S S Mo S S Mo S S Mo S S Mo S S Mo S S Mo S S Mo S S Mo S S Mo S S Mo S S Mo S S Mo S S Mo S S Mo S S Mo S S Mo S S Mo S S Mo S S Mo S S Mo S S Mo S S Mo S S Mo S S Mo S S Mo S S Mo S S Mo S S Mo S S Mo S S Mo S S Mo S S Mo S S Mo S S Mo S", "substrate_atoms": 84, "positions_from_the_learned_potential_A": [[-5.71, 6.94, 7.26], [-3.8, 4.76, 7.42], [0.0, 8.6, 7.7], [-1.91, 10.46, 7.56], [0.0, 8.74, 10.23], [-5.71, 6.6, 10.17], [-1.9, 10.59, 10.21], [-3.81, 4.49, 10.3], [-1.9, 10.59, 12.87], [0.0, 8.46, 12.97], [-3.81, 4.51, 12.97], [-5.71, 6.34, 13.07], [-3.81, 4.52, 15.61], [-1.9, 10.3, 15.71], [-5.71, 6.35, 15.71], [0.0, 8.18, 15.81], [-5.71, 6.36, 18.35], [-3.81, 4.23, 18.45], [0.0, 8.18, 18.45], [-1.9, 10.01, 18.55], [-0.0, 8.21, 21.12], [-5.71, 6.1, 21.24], [-1.9, 10.01, 21.21], [-3.81, 3.95, 21.18], [-1.91, 10.16, 23.86], [-3.81, 7.95, 24.1], [-3.81, 12.01, 23.72], [-1.9, 13.66, 24.1], [1.91, 6.94, 7.26], [-3.8, 12.67, 7.42], [-3.8, 8.6, 7.7], [-5.71, 10.46, 7.56], [-3.81, 8.74, 10.23], [1.9, 6.6, 10.17], [-5.71, 10.59, 10.21], [-3.81, 12.39, 10.3], [-5.71, 10.59, 12.87], [-3.81, 8.46, 12.97], [-3.81, 12.42, 12.97], [1.9, 6.34, 13.07], [-3.81, 12.42, 15.61], [-5.71, 10.3, 15.71], [1.9, 6.35, 15.71], [-3.81, 8.18, 15.81], [1.9, 6.36, 18.35], [-3.81, 12.13, 18.45], [-3.81, 8.18, 18.45], [-5.71, 10.01, 18.55], [-3.81, 8.21, 21.12], [1.9, 6.1, 21.24], [-5.71, 10.01, 21.21], [-3.81, 11.86, 21.18], [-5.71, 10.15, 23.85], [-0.01, 0.05, 24.1], [0.0, 4.09, 23.7], [1.89, 5.77, 24.09], [-1.9, 6.94, 7.26], [0.0, 4.76, 7.42], [0.0, 0.69, 7.7], [-1.91, 2.56, 7.56], [0.0, 0.84, 10.23], [-1.9, 6.6, 10.17], [-1.9, 2.69, 10.21], [-0.0, 4.49, 10.3], [-1.9, 2.69, 12.87], [-0.0, 0.56, 12.97], [-0.0, 4.51, 12.97], [-1.9, 6.34, 13.07], [-0.0, 4.52, 15.61], [-1.9, 2.4, 15.71], [-1.9, 6.35, 15.71], [-0.0, 0.27, 15.81], [-1.9, 6.36, 18.35], [0.0, 4.23, 18.45], [-0.0, 0.28, 18.45], [-1.9, 2.11, 18.55], [0.0, 0.3, 21.12], [-1.9, 6.09, 21.24], [-1.9, 2.1, 21.21], [-0.0, 3.95, 21.17], [-1.91, 2.24, 23.84], [-0.01, 7.95, 24.09], [-3.81, 4.09, 23.71], [-1.9, 5.75, 24.1], [-1.66, 12.02, 48.74], [-4.96, 5.95, 47.2], [-1.66, 12.02, 45.66], [-0.37, 10.64, 42.63], [-3.67, 4.57, 41.08], [-0.37, 10.65, 39.54], [-3.67, 4.59, 36.45], [-1.64, 11.95, 34.91], [-3.67, 4.59, 33.36], [-1.62, 11.92, 30.34], [-4.93, 5.85, 28.8], [-1.62, 11.92, 27.26], [-6.23, 7.28, 48.74], [-5.72, 9.11, 47.2], [-6.23, 7.28, 45.66], [-4.94, 5.9, 42.63], [-4.44, 7.73, 41.08], [-4.94, 5.9, 39.54], [-4.44, 7.75, 36.45], [-6.21, 7.21, 34.91], [-4.44, 7.75, 33.36], [-6.2, 7.18, 30.34], [-5.69, 9.01, 28.8], [-6.2, 7.19, 27.26], [-3.94, 9.65, 48.74], [-3.43, 11.48, 47.2], [-3.94, 9.65, 45.66], [-2.66, 8.27, 42.63], [-2.15, 10.1, 41.08], [-2.66, 8.28, 39.54], [-2.15, 10.12, 36.45], [-3.93, 9.58, 34.91], [-2.15, 10.12, 33.36], [-3.91, 9.54, 30.34], [-3.4, 11.37, 28.8], [-3.92, 9.54, 27.26], [2.15, 8.07, 48.74], [-1.15, 1.99, 47.2], [2.15, 8.07, 45.66], [-4.18, 14.59, 42.63], [0.13, 0.62, 41.08], [-4.18, 14.6, 39.54], [0.13, 0.63, 36.45], [2.16, 8.0, 34.91], [0.13, 0.64, 33.36], [2.18, 7.97, 30.34], [-1.12, 1.9, 28.8], [2.18, 7.97, 27.25], [0.63, 2.54, 48.74], [1.13, 4.37, 47.2], [0.63, 2.54, 45.66], [-5.71, 9.06, 42.63], [-5.2, 10.9, 41.08], [-5.7, 9.07, 39.54], [-5.2, 10.91, 36.45], [0.64, 2.47, 34.91], [-5.2, 10.91, 33.36], [0.65, 2.44, 30.34], [1.17, 4.27, 28.8], [0.65, 2.44, 27.26], [-4.7, 12.81, 48.74], [-4.2, 14.64, 47.2], [-4.7, 12.81, 45.66], [-3.42, 11.43, 42.63], [-2.91, 13.27, 41.08], [-3.42, 11.44, 39.54], [-2.91, 13.28, 36.45], [-4.69, 12.74, 34.91], [-2.91, 13.28, 33.36], [-4.67, 12.71, 30.34], [-4.16, 14.54, 28.79], [-4.66, 12.7, 27.26], [-2.42, 3.33, 48.74], [-1.91, 5.16, 47.2], [-2.42, 3.33, 45.66], [-1.14, 1.95, 42.63], [-0.63, 3.78, 41.08], [-1.14, 1.95, 39.54], [-0.63, 3.8, 36.45], [-2.4, 3.26, 34.91], [-0.63, 3.8, 33.36], [-2.39, 3.23, 30.34], [-1.88, 5.06, 28.79], [-2.39, 3.23, 27.26], [-0.14, 5.7, 48.74], [0.37, 7.53, 47.2], [-0.13, 5.7, 45.66], [1.15, 4.32, 42.63], [1.66, 6.15, 41.08], [1.15, 4.32, 39.54], [1.66, 6.17, 36.45], [-0.12, 5.63, 34.91], [1.66, 6.17, 33.36], [-0.1, 5.6, 30.34], [0.41, 7.42, 28.79], [-0.1, 5.59, 27.26], [-3.18, 6.49, 48.74], [-2.67, 8.32, 47.2], [-3.18, 6.49, 45.66], [-1.9, 5.11, 42.63], [-1.39, 6.94, 41.08], [-1.9, 5.11, 39.54], [-1.39, 6.96, 36.45], [-3.17, 6.42, 34.91], [-1.39, 6.96, 33.36], [-3.15, 6.39, 30.34], [-2.65, 8.21, 28.79], [-3.16, 6.39, 27.26], [-0.9, 8.86, 48.74], [-0.39, 10.69, 47.2], [-0.9, 8.86, 45.66], [0.39, 7.48, 42.63], [0.9, 9.31, 41.08], [0.39, 7.49, 39.54], [0.89, 9.33, 36.45], [-0.88, 8.79, 34.91], [0.9, 9.33, 33.36], [-0.87, 8.75, 30.33], [-0.36, 10.59, 28.8], [-0.86, 8.75, 27.25]], "relaxed_positions_A": [[-5.71, 6.94, 7.26], [-3.8, 4.76, 7.42], [0.0, 8.6, 7.7], [-1.91, 10.46, 7.56], [0.0, 8.74, 10.23], [-5.71, 6.6, 10.17], [-1.9, 10.59, 10.21], [-3.81, 4.49, 10.3], [-1.9, 10.59, 12.87], [0.0, 8.46, 12.97], [-3.81, 4.51, 12.97], [-5.71, 6.34, 13.07], [-3.81, 4.52, 15.61], [-1.9, 10.3, 15.71], [-5.71, 6.35, 15.71], [0.0, 8.18, 15.81], [-5.71, 6.36, 18.35], [-3.81, 4.23, 18.45], [0.0, 8.18, 18.45], [-1.9, 10.01, 18.55], [-0.0, 8.21, 21.13], [-5.71, 6.1, 21.24], [-1.9, 10.01, 21.2], [-3.81, 3.95, 21.19], [-1.91, 10.15, 23.87], [-3.81, 7.95, 24.09], [-3.81, 12.0, 23.72], [-1.9, 13.66, 24.1], [1.91, 6.94, 7.26], [-3.8, 12.67, 7.42], [-3.8, 8.6, 7.7], [-5.71, 10.46, 7.56], [-3.81, 8.74, 10.23], [1.9, 6.6, 10.17], [-5.71, 10.59, 10.21], [-3.81, 12.39, 10.3], [-5.71, 10.59, 12.87], [-3.81, 8.46, 12.97], [-3.81, 12.42, 12.97], [1.9, 6.34, 13.07], [-3.81, 12.42, 15.61], [-5.71, 10.3, 15.71], [1.9, 6.35, 15.71], [-3.81, 8.18, 15.81], [1.9, 6.36, 18.35], [-3.81, 12.13, 18.45], [-3.81, 8.18, 18.45], [-5.71, 10.01, 18.55], [-3.81, 8.21, 21.13], [1.9, 6.1, 21.23], [-5.71, 10.01, 21.2], [-3.81, 11.86, 21.19], [-5.71, 10.15, 23.86], [-0.0, 0.04, 24.09], [0.0, 4.08, 23.71], [1.89, 5.77, 24.1], [-1.9, 6.94, 7.26], [0.0, 4.76, 7.42], [0.0, 0.69, 7.7], [-1.91, 2.56, 7.56], [0.0, 0.84, 10.23], [-1.9, 6.6, 10.17], [-1.9, 2.69, 10.21], [0.0, 4.49, 10.3], [-1.9, 2.69, 12.87], [0.0, 0.56, 12.97], [0.0, 4.51, 12.97], [-1.9, 6.34, 13.07], [0.0, 4.52, 15.61], [-1.9, 2.4, 15.71], [-1.9, 6.35, 15.71], [0.0, 0.27, 15.81], [-1.9, 6.36, 18.35], [0.0, 4.23, 18.45], [0.0, 0.28, 18.45], [-1.9, 2.11, 18.55], [0.0, 0.3, 21.13], [-1.9, 6.09, 21.24], [-1.9, 2.1, 21.2], [0.0, 3.95, 21.18], [-1.9, 2.23, 23.85], [-0.01, 7.95, 24.09], [-3.81, 4.07, 23.72], [-1.9, 5.74, 24.11], [-1.65, 12.05, 48.76], [-4.95, 5.97, 47.22], [-1.65, 12.05, 45.68], [-0.37, 10.67, 42.65], [-3.66, 4.6, 41.11], [-0.37, 10.67, 39.57], [-3.67, 4.61, 36.47], [-1.63, 11.98, 34.93], [-3.67, 4.62, 33.39], [-1.63, 11.92, 30.33], [-4.93, 5.85, 28.79], [-1.63, 11.92, 27.26], [-6.22, 7.31, 48.76], [-5.71, 9.13, 47.22], [-6.22, 7.31, 45.68], [-4.94, 5.93, 42.65], [-4.43, 7.76, 41.11], [-4.93, 5.93, 39.57], [-4.43, 7.78, 36.47], [-6.2, 7.24, 34.93], [-4.43, 7.78, 33.39], [-6.2, 7.18, 30.33], [-5.69, 9.01, 28.79], [-6.2, 7.19, 27.26], [-3.93, 9.68, 48.76], [-3.43, 11.51, 47.22], [-3.93, 9.68, 45.68], [-2.65, 8.3, 42.65], [-2.14, 10.13, 41.11], [-2.65, 8.3, 39.57], [-2.14, 10.15, 36.47], [-3.92, 9.61, 34.93], [-2.14, 10.15, 33.39], [-3.91, 9.55, 30.33], [-3.4, 11.37, 28.8], [-3.92, 9.55, 27.25], [2.16, 8.1, 48.76], [-1.14, 2.02, 47.22], [2.16, 8.1, 45.68], [-4.17, 14.62, 42.65], [0.14, 0.65, 41.11], [-4.17, 14.63, 39.57], [0.14, 0.66, 36.47], [2.17, 8.03, 34.93], [0.14, 0.67, 33.39], [2.18, 7.97, 30.32], [-1.12, 1.9, 28.79], [2.18, 7.97, 27.25], [0.64, 2.56, 48.76], [1.14, 4.39, 47.22], [0.64, 2.57, 45.68], [-5.7, 9.09, 42.65], [-5.19, 10.92, 41.11], [-5.7, 9.09, 39.57], [-5.19, 10.94, 36.47], [0.65, 2.49, 34.93], [-5.19, 10.94, 33.39], [0.65, 2.44, 30.33], [1.17, 4.27, 28.79], [0.65, 2.44, 27.25], [-4.7, 12.84, 48.76], [-4.19, 14.67, 47.22], [-4.69, 12.84, 45.68], [-3.41, 11.46, 42.65], [-2.9, 13.29, 41.11], [-3.41, 11.46, 39.57], [-2.9, 13.31, 36.47], [-4.68, 12.77, 34.93], [-2.9, 13.31, 33.39], [-4.67, 12.71, 30.33], [-4.17, 14.54, 28.79], [-4.66, 12.7, 27.26], [-2.41, 3.35, 48.76], [-1.9, 5.18, 47.22], [-2.41, 3.36, 45.68], [-1.13, 1.98, 42.65], [-0.62, 3.81, 41.11], [-1.13, 1.98, 39.57], [-0.62, 3.82, 36.47], [-2.4, 3.28, 34.93], [-0.62, 3.83, 33.39], [-2.39, 3.23, 30.33], [-1.89, 5.06, 28.79], [-2.39, 3.24, 27.25], [-0.13, 5.72, 48.76], [0.38, 7.55, 47.22], [-0.13, 5.73, 45.68], [1.16, 4.35, 42.65], [1.67, 6.18, 41.11], [1.16, 4.35, 39.57], [1.66, 6.19, 36.47], [-0.11, 5.66, 34.93], [1.67, 6.2, 33.39], [-0.11, 5.6, 30.32], [0.41, 7.42, 28.78], [-0.11, 5.59, 27.25], [-3.17, 6.52, 48.76], [-2.66, 8.34, 47.22], [-3.17, 6.52, 45.68], [-1.89, 5.14, 42.65], [-1.38, 6.97, 41.11], [-1.89, 5.14, 39.57], [-1.38, 6.98, 36.47], [-3.16, 6.45, 34.93], [-1.38, 6.99, 33.39], [-3.16, 6.39, 30.33], [-2.65, 8.22, 28.79], [-3.17, 6.39, 27.25], [-0.89, 8.89, 48.76], [-0.38, 10.72, 47.22], [-0.89, 8.89, 45.68], [0.4, 7.51, 42.65], [0.9, 9.34, 41.11], [0.4, 7.51, 39.57], [0.9, 9.36, 36.47], [-0.87, 8.82, 34.93], [0.9, 9.36, 33.39], [-0.87, 8.75, 30.32], [-0.36, 10.59, 28.79], [-0.87, 8.76, 27.25]], "largest_force_eV_per_A": 0.015}, "run_times": ["structure search with the learned potential PET-MAD and D3 (204 atoms): 203 s on 16 vCPUs (AMD EPYC).", "r²SCAN+rVV10 potentials and edges of a bulk crystal in our DFT code, 2 runs (3 to 4 atoms): 4 to 9 s each on 16 vCPUs (AMD EPYC).", "HSE06 band edges of a bulk crystal in our DFT code, 2 runs (3 to 4 atoms): 7 to 17 s each on 16 vCPUs (AMD EPYC).", "r²SCAN+rVV10 relaxation of a slab in our DFT code, 3 runs (84 to 204 atoms): 24 to 480 s each on 16 vCPUs (AMD EPYC, Intel Xeon).", "r²SCAN+rVV10 single point of a slab in our DFT code, 3 runs (84 to 204 atoms): 26 to 461 s each on 16 vCPUs (AMD EPYC, Intel Xeon)."]}